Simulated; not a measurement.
{"material": "I4₁/a BaMoO₄(112) on P6₃/mmc MnTe(0001)", "family": "junctions of semiconductors and insulators", "design": {"substrate": "MnTe", "film": "BaMoO4", "fit": 1}, "method": "One abrupt interface between two stoichiometric slabs in vacuum, at 0 K, with the film strained to the substrate. Indices are on the axes of each space group's standard setting. Each crystal was relaxed beforehand in r²SCAN+rVV10 in VASP. The learned potential PET-MAD ranked its faces and endings, and with D3 chose the arrangement, and but for magnetic metals and some other magnets set the film's thinning and inner displacements and each slab's far face, which DFT holds as they are. r²SCAN+rVV10 in our DFT code (PAW, 480 eV, dipole correction) relaxed up to 6 Å on each side of the interface, and the same atoms of each slab alone, for up to three pairs of endings. The values are those of the pair with the highest work of separation less the cost of its two cuts, which is the potential's less what the bare slabs gain in DFT. Band edges are those of the unstrained bulk crystals in HSE06, plus any spin–orbit shift from r²SCAN in VASP, lined up by the atoms' potentials in each slab's middle, and followed to the interface along any field there.", "check_against_measurements": {"summary": "The valence offsets were compared with published measurements on 103 pairs, whatever face was measured, and the conduction offsets on 40, many of them derived from measured gaps. They were 0.91 and 0.93 eV off (root mean square). Half of the valence offsets were within 0.38 eV, but 19 missed by over 1 eV, and the worst by 3.9 eV. Sorted afterwards, those with a face that is said to be made neutral by a partly filled plane, or with a warning of a field, did no better than predicting no change, and those with a gap of over 6 eV were about 1.2 eV off. The work and the dipole are unchecked. About a fifth of the library was added after this comparison: most of its magnets, ordered alloys and semimetals, every crystal of over 24 atoms, and those with Pr, Nd or a noble gas.", "properties": {"valence offset": {"bar": "missed, with a mean error in a change of 0.92 eV, against a bar of 0.35 and 1.76 for predicting no change", "least_change_taken_as_resolved": "0.95 eV"}, "conduction offset": {"bar": "missed, with a mean error in a change of 0.70 eV, against a bar of 0.35 and 1.42 for predicting no change", "least_change_taken_as_resolved": "0.95 eV"}}}, "known_limit": "Our DFT code often warns that a k-mesh, which is shifted off Γ, lacks the crystal's symmetry. For 107 bulk crystals with that warning, the HSE06 gaps were within 0.1 eV of VASP's. Its effect on the slabs is untested.", "warnings": ["HSE06 can miss a magnet's gap by over 1 eV. It makes those of iron(III)'s and chromium(III)'s oxides too wide, and those of manganese(II)'s compounds too narrow.", "Nothing tests how far the two crystals would react in time, or whether this interface could be grown. Other faces, endings or oxygen contents can give very different values."], "caution": "Some of these results are doubtful; see the notes after them.", "substrate": {"formula": "MnTe", "space_group": "P6_3/mmc", "lattice_lengths_A": [4.113, 4.113, 6.571], "face": "(0001)", "cells_in_the_ending": 2, "outer_planes_before_relaxing": "Te, Mn₂ at 1.6 Å", "on_the_relaxed_bare_face": "each element's outermost atom lies at a depth of 0.0 Å for Te and 1.5 Å for Mn", "space_group_note": "The group is that without the spins. The cell was relaxed in a magnetic order of lower symmetry.", "hse06_gap_eV": 1.07, "r2scan_rvv10_gap_without_spin_orbit_coupling_eV": 0.75, "spin_orbit_coupling_included": true, "bare_ionisation_energy_eV": 5.46, "bare_electron_affinity_eV": 4.4}, "film": {"formula": "BaMoO4", "space_group": "I4_1/a", "lattice_lengths_A": [5.588, 5.588, 12.626], "face": "(112)", "cells_in_the_ending": 1, "outer_planes_before_relaxing": "O, O₂ at 0.9 Å, Ba₂Mo₂O at 1.7 Å, O at 1.9 Å (the cut goes through a plane of O₂, and leaves it partly filled, with O)", "on_the_relaxed_bare_face": "each element's outermost atom lies at a depth of 0.0 Å for O, 1.6 Å for Mo and 1.7 Å for Ba", "note": "The lattice lengths are the unstrained crystal's, and the bare levels the strained film's.", "hse06_gap_eV": 5.52, "r2scan_rvv10_gap_without_spin_orbit_coupling_eV": 4.45, "spin_orbit_coupling_included": true, "bare_ionisation_energy_eV": 8.05, "bare_electron_affinity_eV": 2.52}, "fit": "1 cell of BaMoO₄(112) on 4 of MnTe(0001), with [11-1] along [01-10], in 58.6 Å² and 128 atoms; the film is strained by +4.1% and −4.3% in the plane and +0.7% along its normal", "values": {"valence_offset_eV": -3.63, "conduction_offset_eV": 0.83, "work_of_separation_J_per_m2": 0.36, "shortest_distance_across_A": 2.01, "interface_dipole_eV": -1.04, "alignment": "straddling (type I), with the lower conduction edge in MnTe and the higher valence edge in MnTe"}, "standard_errors": {}, "definitions": {"valence_offset_eV": "The film's valence edge less the substrate's.", "conduction_offset_eV": "The film's conduction edge less the substrate's.", "work_of_separation_J_per_m2": "The energy to part the interface into two relaxed slabs, with the film still strained.", "shortest_distance_across_A": "The shortest distance between an atom of the substrate and one of the film.", "interface_dipole_eV": "How far joining raises the film's levels against the substrate's, from where a common vacuum level puts them."}, "search": ["the learned potential PET-MAD, with D3's dispersion, relaxed 32 placings, and has a work of separation of 0.39 J/m² for this one", "MnTe(0001) is made neutral by a partly filled outer plane, and ends, before relaxing and in 2 cells of its face, in Te, Mn₂ at 1.6 Å", "BaMoO₄ ends, before relaxing and in one cell of its face, in O, O₂ at 0.9 Å, Ba₂Mo₂O at 1.7 Å, O at 1.9 Å (the cut goes through a plane of O₂, and leaves it partly filled, with O)", "the potential has no spin, and was given Mg in place of Mn"], "other_endings": [], "bonding": "shortest distance across 2.01 Å (O–Mn, the film's atom first); contacts within 1.17 times their covalent radii and 0.7 Å of both atoms' shortest: O–Mn 1.7 per nm² at 2.01 Å, Ba–Te 5.1 per nm² at 3.70–3.89 Å", "magnetism": ["bulk MnTe is antiferromagnetic, with 4.3 µB on Mn, which came lowest from 6 collinear starts in VASP's r²SCAN before it was relaxed, by 33 meV for each magnetic atom; longer and non-collinear orders weren't tried, and the real crystal's may differ", "in our DFT code's spheres, which differ from VASP's, its magnetic atoms nearest the interface have 3.9 to 4.4 µB on Mn, against 4.3 to 4.4 µB on Mn at the bare face; inside the slab they have 4.4 µB on Mn", "MnTe's cells are counted as magnetic ones, and its slab's moments needn't cancel", "MnTe's spin–orbit shifts are for one arbitrary direction of its spins", "with spins started as in the bulk, the joined cell has 20.0 µB, and its parts 20.0"], "moments_of_the_structures_atoms_bohr_magnetons": [0.01, 4.37, 4.46, -0.02, 0.03, -4.35, -4.42, 0.01, 0.0, 4.36, 4.36, -0.0, 0.0, -4.35, -4.35, -0.0, 0.0, 4.36, 4.36, 0.01, -0.0, -4.43, -4.28, -0.0, 0.03, 4.38, 3.94, 0.01, 0.01, 4.37, 4.46, -0.02, 0.03, -4.35, -4.42, 0.01, 0.0, 4.36, 4.36, -0.0, 0.0, -4.35, -4.35, -0.0, 0.0, 4.36, 4.35, 0.01, -0.0, -4.39, -4.3, -0.02, 0.02, 4.33, 4.24, 0.04, 0.0, -0.0, -0.0, -0.0, 0.0, 0.0, 0.0, 0.0, -0.0, -0.0, -0.0, -0.0, 0.0, -0.0, -0.0, 0.0, -0.0, -0.0, 0.0, 0.0, -0.0, -0.0, -0.0, 0.0, -0.0, 0.0, 0.0, 0.0, -0.0, -0.0, 0.0, -0.0, -0.0, -0.0, -0.0, 0.0, 0.0, 0.0, 0.0, 0.0, 0.0, 0.0, 0.0, 0.0, 0.0, -0.0, 0.0, 0.0, 0.0, 0.0, 0.0, 0.0, 0.0, 0.0, 0.0, 0.0, 0.0, 0.0, 0.0, 0.0, 0.0, 0.0, 0.01, 0.0, 0.0, 0.0, 0.0, 0.02, 0.0, 0.0, 0.0, 0.03], "structure": {"cell_A": [[-6.169, -3.562, 0.0], [4.113, -7.123, 0.0], [0.0, 0.0, 60.48]], "symbols": "Te Mn Mn Te Te Mn Mn Te Te Mn Mn Te Te Mn Mn Te Te Mn Mn Te Te Mn Mn Te Te Mn Mn Te Te Mn Mn Te Te Mn Mn Te Te Mn Mn Te Te Mn Mn Te Te Mn Mn Te Te Mn Mn Te Te Mn Mn Te O O O O Ba Ba Mo Mo O O O O O O O O Ba Ba Mo Mo O O O O O O O O Ba Ba Mo Mo O O O O O O O O Ba Ba Mo Mo O O O O O O O O Ba Ba Mo Mo O O O O O O O O Ba Ba Mo Mo O O O O", "substrate_atoms": 56, "positions_from_the_learned_potential_A": [[-2.34, -6.1, 7.7], [-3.9, -7.0, 9.7], [-2.47, -3.79, 9.25], [2.08, -8.29, 10.9], [-4.12, -4.75, 11.42], [1.96, -3.61, 12.97], [-1.96, -3.5, 12.84], [0.0, -2.37, 14.65], [-2.06, -5.94, 14.65], [2.06, -3.56, 16.29], [-2.06, -3.56, 16.29], [-2.06, -1.19, 17.93], [-4.11, -4.75, 17.93], [2.06, -3.56, 19.58], [-2.06, -3.56, 19.58], [0.0, -2.37, 21.22], [-2.06, -5.94, 21.22], [2.06, -3.56, 22.86], [-2.06, -3.56, 22.86], [-2.06, -1.19, 24.5], [-4.11, -4.75, 24.5], [2.01, -3.52, 26.33], [-1.9, -3.52, 26.26], [-0.07, -2.44, 28.2], [-1.97, -5.87, 27.87], [-3.62, -7.02, 29.84], [-1.73, -3.79, 30.37], [-4.14, -4.74, 31.19], [-0.29, -9.66, 7.7], [-1.84, -10.56, 9.7], [-0.41, -7.35, 9.25], [0.02, -4.73, 10.9], [-2.06, -8.31, 11.42], [4.02, -7.17, 12.97], [0.09, -7.06, 12.84], [2.06, -5.94, 14.65], [0.0, -9.5, 14.65], [0.0, 0.0, 16.29], [0.0, -7.12, 16.29], [0.0, -4.75, 17.93], [-2.06, -8.31, 17.93], [0.0, 0.0, 19.58], [0.0, -7.12, 19.58], [2.06, -5.94, 21.22], [0.0, -9.5, 21.22], [0.0, 0.0, 22.86], [0.0, -7.12, 22.86], [0.0, -4.75, 24.5], [-2.06, -8.31, 24.5], [-0.04, -0.04, 26.27], [-0.03, -7.11, 26.14], [2.12, -5.91, 28.27], [-4.02, -2.4, 27.66], [-1.66, -10.42, 29.61], [-0.04, -7.32, 29.3], [-1.5, -8.17, 31.37], [2.19, -8.14, 52.78], [-0.75, -9.46, 51.93], [2.61, -5.37, 51.75], [-1.85, -6.71, 51.47], [0.16, -5.12, 51.0], [-3.99, -4.82, 51.1], [-1.93, -1.43, 51.13], [-1.98, -8.48, 51.15], [-1.99, -3.24, 51.02], [-0.34, -1.0, 50.44], [0.91, -7.61, 50.26], [1.67, -3.42, 49.52], [-1.89, -8.78, 49.39], [-1.01, -4.85, 48.63], [-3.83, -4.34, 48.45], [-2.11, -2.16, 47.98], [-0.25, -0.27, 47.81], [-0.21, -7.47, 47.76], [1.8, -3.81, 47.79], [-2.25, -3.91, 47.77], [1.64, -5.56, 47.62], [-2.78, -6.97, 47.11], [0.59, -2.87, 46.89], [-0.69, -9.54, 46.14], [-2.14, -4.26, 46.04], [2.76, -7.35, 45.29], [-0.04, -6.83, 45.07], [1.64, -4.66, 44.58], [-2.61, -6.39, 44.41], [-0.54, -2.84, 44.4], [-4.68, -2.81, 44.41], [1.54, -6.42, 44.39], [-4.79, -4.57, 44.23], [-3.1, -2.41, 43.73], [-1.79, -9.0, 43.51], [-1.01, -4.98, 42.77], [1.66, -6.81, 42.67], [-3.73, -6.35, 41.92], [-0.36, -2.26, 41.7], [-4.85, -3.66, 41.21], [-2.93, -1.83, 41.04], [-2.91, -8.96, 41.03], [-0.89, -5.37, 41.04], [-4.95, -5.42, 41.02], [-1.0, -7.12, 40.85], [0.69, -4.97, 40.36], [-2.11, -4.43, 40.14], [2.79, -7.54, 39.4], [-4.83, -5.81, 39.29], [0.06, -8.91, 38.55], [-2.74, -8.49, 38.31], [-1.03, -6.25, 37.86], [0.83, -4.37, 37.72], [-3.23, -4.35, 37.68], [-1.19, -0.76, 37.66], [-1.17, -8.0, 37.65], [-1.33, -2.5, 37.45], [-5.78, -3.89, 36.96], [1.68, -6.98, 36.77], [-3.58, -6.58, 36.29], [-0.99, -8.36, 35.91], [-0.34, -4.19, 35.06], [-3.0, -3.59, 34.45], [-1.37, -1.47, 34.16], [-5.62, -3.3, 34.25], [0.51, -6.77, 34.36], [-3.53, -6.87, 34.53], [-1.36, -3.24, 33.96], [2.51, -5.07, 34.18], [-2.02, -6.26, 33.9], [1.3, -2.39, 33.86], [-1.06, -3.61, 32.2]], "relaxed_positions_A": [[-2.34, -6.1, 7.7], [-3.9, -7.0, 9.7], [-2.47, -3.79, 9.25], [2.08, -8.29, 10.9], [-4.12, -4.75, 11.42], [1.96, -3.61, 12.97], [-1.96, -3.5, 12.84], [0.0, -2.37, 14.65], [-2.06, -5.94, 14.65], [2.06, -3.56, 16.29], [-2.06, -3.56, 16.29], [-2.06, -1.19, 17.93], [-4.11, -4.75, 17.93], [2.06, -3.56, 19.58], [-2.06, -3.56, 19.58], [0.0, -2.37, 21.22], [-2.06, -5.94, 21.22], [2.06, -3.56, 22.86], [-2.06, -3.56, 22.86], [-2.06, -1.19, 24.5], [-4.11, -4.75, 24.5], [2.01, -3.54, 26.31], [-1.9, -3.51, 26.2], [-0.07, -2.46, 28.15], [-1.97, -5.86, 27.77], [-3.62, -7.02, 29.68], [-1.67, -3.77, 30.36], [-4.1, -4.73, 31.07], [-0.29, -9.66, 7.7], [-1.84, -10.56, 9.7], [-0.41, -7.35, 9.25], [0.02, -4.73, 10.9], [-2.06, -8.31, 11.42], [4.02, -7.17, 12.97], [0.09, -7.06, 12.84], [2.06, -5.94, 14.65], [0.0, -9.5, 14.65], [0.0, 0.0, 16.29], [0.0, -7.12, 16.29], [0.0, -4.75, 17.93], [-2.06, -8.31, 17.93], [0.0, 0.0, 19.58], [0.0, -7.12, 19.58], [2.06, -5.94, 21.22], [0.0, -9.5, 21.22], [0.0, 0.0, 22.86], [0.0, -7.12, 22.86], [0.0, -4.75, 24.5], [-2.06, -8.31, 24.5], [-0.03, -0.03, 26.24], [-0.05, -7.14, 26.09], [2.13, -5.91, 28.21], [-4.01, -2.39, 27.6], [-1.65, -10.44, 29.48], [-0.06, -7.28, 29.13], [-1.48, -8.14, 31.21], [2.21, -8.13, 52.71], [-0.73, -9.44, 51.86], [2.63, -5.35, 51.68], [-1.84, -6.69, 51.4], [0.17, -5.11, 50.93], [-3.98, -4.8, 51.03], [-1.91, -1.42, 51.06], [-1.96, -8.46, 51.08], [-1.98, -3.22, 50.95], [-0.32, -0.99, 50.37], [0.93, -7.59, 50.19], [1.68, -3.4, 49.45], [-1.87, -8.77, 49.32], [-1.0, -4.84, 48.55], [-3.82, -4.33, 48.37], [-2.09, -2.14, 47.91], [-0.23, -0.25, 47.74], [-0.19, -7.45, 47.69], [1.82, -3.79, 47.72], [-2.23, -3.89, 47.7], [1.66, -5.55, 47.55], [-2.77, -6.96, 47.03], [0.6, -2.86, 46.82], [-0.67, -9.53, 46.07], [-2.12, -4.24, 45.97], [2.78, -7.34, 45.22], [-0.03, -6.81, 45.0], [1.66, -4.65, 44.51], [-2.6, -6.38, 44.34], [-0.52, -2.82, 44.33], [-4.67, -2.79, 44.34], [1.55, -6.41, 44.32], [-4.78, -4.55, 44.15], [-3.09, -2.39, 43.66], [-1.77, -8.98, 43.44], [-0.99, -4.96, 42.7], [1.67, -6.8, 42.59], [-3.71, -6.33, 41.85], [-0.35, -2.25, 41.63], [-4.83, -3.65, 41.14], [-2.92, -1.81, 40.97], [-2.9, -8.94, 40.95], [-0.87, -5.35, 40.97], [-4.94, -5.4, 40.95], [-0.99, -7.11, 40.78], [0.71, -4.95, 40.29], [-2.09, -4.42, 40.07], [2.8, -7.52, 39.33], [-4.82, -5.8, 39.22], [0.08, -8.89, 38.48], [-2.73, -8.49, 38.25], [-1.03, -6.24, 37.82], [0.83, -4.36, 37.65], [-3.2, -4.33, 37.55], [-1.18, -0.74, 37.59], [-1.17, -7.99, 37.59], [-1.32, -2.49, 37.39], [-5.77, -3.87, 36.9], [1.67, -6.97, 36.7], [-3.59, -6.57, 36.23], [-0.99, -8.35, 35.85], [-0.35, -4.23, 35.12], [-3.0, -3.6, 34.51], [-1.38, -1.46, 34.22], [-5.6, -3.34, 34.14], [0.48, -6.75, 34.27], [-3.57, -6.88, 34.47], [-1.35, -3.24, 34.02], [2.5, -5.08, 34.15], [-2.07, -6.25, 33.83], [1.23, -2.44, 33.81], [-1.1, -3.62, 32.27]], "largest_force_eV_per_A": 0.069}, "notes_on_the_results": {"warnings": ["MnTe's bare levels, and so the dipole, are those of its partly filled plane, and may be far from a real surface's. So may the line-up, where the crystals hardly bond.", "BaMoO₄'s bare levels, and so the dipole, are those of its partly filled plane, and may be far from a real surface's. So may the line-up, where the crystals hardly bond."]}, "run_times": ["structure search with the learned potential PET-MAD and D3 (128 atoms): 288 s on 16 vCPUs (Intel Xeon).", "r²SCAN+rVV10 potentials and edges of a bulk crystal in our DFT code, 2 runs (4 to 12 atoms): 6 s each on 16 vCPUs (AMD EPYC).", "HSE06 band edges of a bulk crystal in our DFT code, 2 runs (4 to 12 atoms): 9 to 14 s each on 16 vCPUs (AMD EPYC).", "r²SCAN+rVV10 relaxation of a slab in our DFT code, 3 runs (56 to 128 atoms): 102 to 1,495 s each on 16 vCPUs (Intel Xeon).", "r²SCAN+rVV10 single point of a slab in our DFT code (128 atoms): 374 s on 60 vCPUs (Intel Xeon).", "r²SCAN+rVV10 single point of a slab in our DFT code, 2 runs (56 to 72 atoms): 51 to 132 s each on 16 vCPUs (Intel Xeon)."]}